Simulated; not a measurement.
{"property": "local vibrational modes of a defect", "host": "bixbyite Y₂O₃", "formula": "Y2O3", "defect": "Hf on a site of Y paired with an interstitial O", "symbol": "Hf_Y–O_i", "charge": "+1", "space_group_of_the_host": "Ia-3", "series": ["Local modes of an interstitial O paired with another defect, in bixbyite Y₂O₃", "Local modes of Hf_Y–O_i in bixbyite Y₂O₃, by charge", "Local modes of Hf_Y–O_i(+1) across hosts"], "method": "Every value is calculated by DFT, and not measured, in the plane-wave PAW program VASP 6.6.1, and is in the meta-GGA r²SCAN unless it's under another method's name. The cell has 80 sites, on the lattice of r²SCAN in our DFT code, with one mean-value k-point, a cutoff of 500 eV and the PAW files Hf_sv_GW, O_GW_new and Y_sv. Its charge has a uniform background, and its forces no correction for that. Each run began with a rough one in PBEsol, from neutral atoms, whose mismatch in charge can set off a BRMIX warning there. The form and spin that it starts from were the lowest at this charge in HSE06, in a search of many sites, shapes and spins in our DFT code, on an earlier build, in which this charge is stable for some Fermi levels. That leaves out states whose carrier spreads into the host's bands. Such a search misses a lower form in about 4% of cases. r²SCAN relaxed that start, and moved the light atom (O#1) by ±0.02 Å along three axes. The other force constants began as the perfect supercell's in r²SCAN, with guessed springs for new bonds. Those that a local mode needs were then calculated, by further moves along it, until at least 95% of it lay along calculated moves. That analysis is by our own code. To compare methods, the screened hybrid HSE06 and the GGAs PBEsol and RPBE were each set to relax the defect in that cell, and to move it there along the highest of those modes, up to three (only the highest of a degenerate set), allowing for a small change in their shape. All keep that one lattice. Each method's own would change its values. There is no dispersion term, spin–orbit coupling, temperature or zero-point expansion of the lattice.", "lab_check": "For modes of heavier atoms, r²SCAN passed a check against 45 measured lines in semiconductors, with none in an oxide. It found no mode for one. Its harmonic values of the rest were 2.0% off on average and 9% at worst, and its changes between defects in one host were 8% off, with the right sign in 269 of the 270 that were over 3%. HSE06 was about 2% off, and PBEsol and RPBE 3 to 4% too low. Over both H and heavier atoms, 45 isotope shifts were 4.6% off. Most of the measured lines were read in abstracts, reviews and tables, and no mode in a gap of the host's bands was among them.", "known_error": "In 95 defects in oxides, nitrides and other crystals with wide gaps, a cell of about twice this size changed local modes by 0.5% on average and 2.6% at most, but for one that relaxed otherwise. A 2×2×2 k-mesh changed those of about 120 defects by 0.2% on average and 3% at most. Harder PAW files at 950 eV changed 115 defects' modes by 0.5% on average and 7% at most. Moving every atom changed three defects' by at most 0.2%. A mode near a band's edge can count as local in one cell and not in another, and one can be missed if it's weakly localised, above all in a gap, or if it lies mostly on a displaced neighbour. Under 1,000 cm⁻¹ HSE06's values, which come from its forces, are now and then rough. ", "definitions": "A local mode here lies outside the perfect crystal's phonon bands (over 1% above their top, or in a gap and 2.5% clear of them), and has at least 30% of its kinetic energy on the light atoms and their neighbours. The defect's other atoms may have modes of their own, which are given apart, and only where they were calculated and lie over 2% above the bands. The point group is that of the atoms within about 3 Å of the defect, to 0.05 Å. Modes that it makes degenerate are given as one, at their mean, since the cell's shape and its k-points can split them, and can lower the point group too. Wavenumbers are harmonic unless they're called anharmonic, and are for each element's commonest isotope. Whether a mode shows in infrared absorption or Raman scattering isn't calculated. A light atom's force constants and own wavenumbers are with every other atom held, along its three principal axes, and aren't lines of a spectrum. Its quartiles are those of the wavenumbers among which its kinetic energy along that axis is shared once all atoms move. Inside the host's bands these are rough, since they rest mostly on the perfect crystal's force constants, and are no sharp lines. A small v is a vacancy.", "structure_in_r²SCAN": {"shape": "One Hf lies on a 6-fold site of Y, with 7 O at 2.10 to 2.20 Å. One O lies 0.87 Å from a 4-fold site of O, with 1 O at 1.48 Å, 1 Hf at 2.13 Å and 2 Y at 2.28 to 2.45 Å. Those two atoms are 2.13 Å apart. Of the host's other atoms, these have drawn apart: Y–O from 2.28 to 3.22 Å.", "point_group": "C1", "atoms_Å": {"O#1": "0.000 0.000 0.000", "O#2": "-0.995 -0.089 1.092", "Hf#3": "-1.537 1.424 -0.374", "Y#4": "1.312 -1.830 -0.334", "Y#5": "1.113 0.932 1.973"}, "largest_force_left_eV/Å": 0.006}, "electrons_in_r²SCAN": {"net_spin_μB": 0, "least_gap_within_one_spin_at_the_k_point_eV": 4.63, "energies_of_other_net_spins_above_it_unrelaxed_eV": {"2 μB": 3.81}}, "top_of_the_host's_phonon_bands_in_r²SCAN": "619 cm⁻¹, from the force constants of a perfect cell of 160 sites. Those lack the long-range field of the longest longitudinal optical waves, which may lie higher, or in a gap. Without that field a gap among the optical bands can also close, and a mode in it then isn't listed.", "local_modes": [{"r²SCAN_wavenumber_cm⁻¹": 915, "degeneracy": 1, "lies": "48% above the host's phonon bands", "motion": "It mainly stretches O#2–O#1.", "shares_of_its_kinetic_energy": {"O#2": 0.52, "O#1": 0.47}, "moves_for_a_longest_of_1": {"O#1": "0.69 -0.08 -0.65", "O#2": "-0.58 -0.21 0.78"}, "changes_of_bonds_with_those_moves": {"O#1–O#2": 1.92, "O#1–Hf#3": 0.44, "O#1–Y#4": -0.57, "O#1–Y#5": 0.24}, "direction_of_O#1's_move": "5° from a ⟨110⟩ direction", "isotopes_in_r²SCAN": [{"change": "¹⁸O in place of ¹⁶O at O#1", "wavenumber_cm⁻¹": 891, "shift_cm⁻¹": -24.0}, {"change": "¹⁸O in place of ¹⁶O at O#2", "wavenumber_cm⁻¹": 888, "shift_cm⁻¹": -26.7}], "by_method_cm⁻¹": {"r²SCAN": 915, "HSE06": 1000, "PBEsol": 906, "RPBE": 875}, "methods'_range_as_%_of_their_mean": 13.5}], "light_atoms_in_r²SCAN": [{"atom": "O#1", "neighbours_Å": {"O#2": 1.48, "Hf#3": 2.128, "Y#4": 2.276, "Y#5": 2.45}, "principal_axes": [{"axis": "-0.78 0.28 0.56", "force_constant_eV/Å²": 27.8, "own_wavenumber_cm⁻¹": 687, "quartiles_cm⁻¹": [480, 570, 910]}, {"axis": "0.18 -0.75 0.63", "force_constant_eV/Å²": 13.4, "own_wavenumber_cm⁻¹": 476, "quartiles_cm⁻¹": [320, 480, 580]}, {"axis": "0.60 0.59 0.53", "force_constant_eV/Å²": 4.99, "own_wavenumber_cm⁻¹": 291, "quartiles_cm⁻¹": [260, 280, 310]}]}], "bonds_by_method_Å": {"O#1–O#2": {"r²SCAN": 1.48, "HSE06": 1.448, "PBEsol": 1.472, "RPBE": 1.493}}, "host_crystal": {"primitive_cell_Å": ["5.3045 5.3045 5.3045", "5.3045 -5.3045 -5.3045", "-5.3045 5.3045 -5.3045"], "supercell_matrices": {"80 sites": [[1, 0, 1], [0, 1, 1], [-1, -1, 0]]}}, "run_times": ["r²SCAN relaxation, force constants and local modes, in VASP, in the small cell (81 atoms): 1,872 s on 16 vCPUs (Intel Xeon).", "HSE06 relaxation and displacements, in VASP, in the small cell (81 atoms): 1,819 s on 32 vCPUs (AMD EPYC).", "PBEsol relaxation and displacements, in VASP, in the small cell (81 atoms): 867 s on 16 vCPUs (Intel Xeon).", "RPBE relaxation and displacements, in VASP, in the small cell (81 atoms): 792 s on 16 vCPUs (AMD EPYC).", "r²SCAN single point at another spin, in VASP, in the small cell (81 atoms): 256 s on 16 vCPUs (Intel Xeon)."]}